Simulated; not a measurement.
{"material": "I4₁md TaAs(001) on Pnma SrCO₃(101)", "family": "metals on semiconductors and insulators", "design": {"substrate": "SrCO3", "film": "TaAs", "fit": 1}, "method": "One abrupt interface between two stoichiometric slabs in vacuum, at 0 K, with the film strained to the substrate. The bulk runs that line the slabs up are on that build too, but HSE06's edges are from an earlier one, and keep the places that they have there against the middle of r²SCAN+rVV10's gap. Indices are on the axes of each space group's standard setting. Each crystal was relaxed beforehand in r²SCAN+rVV10 in VASP. The learned potential PET-MAD ranked its faces and endings, and with D3 chose the arrangement, and but for magnetic metals and some other magnets set the film's thinning and inner displacements and each slab's far face, which DFT holds as they are. On earlier builds of our DFT code (PAW, 480 eV, dipole correction), r²SCAN+rVV10 first relaxed up to 6 Å on each side of the interface, and the same atoms of each slab alone, for up to three pairs of endings. The reported pair is the one that then had the highest work of separation less the cost of its two cuts, which is the potential's less what the bare slabs gain in DFT. The (001) of TaAs is cut with its metal outermost. Wherever its bare slab's outer plane isn't yet wholly of As, the method starts that slab again with its outer bilayer slid and turned over, so that each Ta lies over an atom of As in the next bilayer, and each As over one of Ta. The film is then joined to the substrate again. PET-MAD, with D3, tries 48 placings of the two relaxed slabs as rigid bodies, and r²SCAN+rVV10 relaxes the best. That cell ends 1.53 J/m² below the first, so it's reported, and its positions from the learned potential are that placing's. In the reported joined cell, TaAs's outer plane is wholly of As. The other bare slab is the search's own, and may not be its lowest. Band edges are those of the unstrained bulk crystals in HSE06, plus any spin–orbit shift, lined up by the atoms' potentials in each slab's middle, and followed to the interface along any field there. The spin–orbit shifts of SrCO₃ are from r²SCAN in VASP.", "check_against_measurements": {"summary": "The barriers were compared with published measurements on 249 pairs, whatever face was measured and with a pair's two barriers related by its measured gap, and were 0.45 eV off for electrons and 0.53 for holes (root mean square), with the largest misses on wide gaps. Their differences between two substrates under one metal beat predicting none, though for electrons only narrowly without the gaps of over 5 eV, but those between two metals on one substrate didn't: they were 0.44 eV off against 0.38, though 70% of those measured at 0.2 eV or more had the right sign. The works were compared with those of 62 pairs, mostly from liquid drops on ceramics or glass and then raised by 28% (the median by which the solid metals' calculated surface energies exceed their liquids' measured surface tensions), and were 0.76 J/m² too high on average, most of all on nitrides, SiC and diamond, and their differences were worse than predicting none (1.04 against 0.54 J/m²). The dipole is unchecked. Where two metals' barriers were calculated to differ by 0.65 eV or more, the measured difference was typically a third of that, so a ranking of metals is the calculation's, and may not hold in real contacts. The 25 electron barriers that were calculated at 0.6 eV or less, with 1.5 eV or more for holes, were 0.5 eV too low on average. About a fifth of the library was added after this comparison: most of its magnets, ordered alloys and semimetals, every crystal of over 24 atoms, and those with Pr, Nd or a noble gas. Eleven electron barriers with those metals, seven of them Cr's, were then 0.77 eV off, or 0.43 without Cr on BN, which was 2.2 eV too low. Three more were stopped unfinished.", "properties": {"electron barrier": {"bar": "missed, with an error in a change of substrate of 0.63 eV, against a bar of 0.40 and 1.31 for predicting no change", "least_change_taken_as_resolved": "0.65 eV"}, "hole barrier": {"bar": "missed, with an error in a change of substrate of 0.80 eV, against a bar of 0.40 and 1.71 for predicting no change", "least_change_taken_as_resolved": "0.8 eV"}}, "failed": {"a barrier's change between two metals on one substrate": "an error of 0.44 eV, against a bar of 0.40 and 0.38 for predicting no change", "work of separation": "an error in a change of 1.04 J/m², against a bar of 0.45 and 0.54 for predicting no change"}}, "known_limit": "Against measurements of liquid metals on crystals with a gap, this method's works of separation did worse than predicting no change. They are those of ideal, clean faces, and can be many times the measured ones, above all on diamond, SiC and nitrides.", "warnings": ["Nothing tests how far the two crystals would react in time, or whether this interface could be grown. Other faces, endings or oxygen contents can give very different values."], "caution": "Some of these results are doubtful; see the notes after them.", "substrate": {"formula": "SrCO3", "space_group": "Pnma", "lattice_lengths_A": [5.914, 5.107, 8.407], "face": "(101)", "cells_in_the_ending": 1, "outer_planes_before_relaxing": "O₂, SrC at 0.3 Å, SrO₃ at 1.0 Å, C at 1.2 Å", "on_the_relaxed_bare_face": "each element's outermost atom lies at a depth of 0.0 Å for O, 0.3 Å for C and 0.5 Å for Sr", "hse06_gap_eV": 6.4, "r2scan_rvv10_gap_without_spin_orbit_coupling_eV": 5.04, "spin_orbit_coupling_included": true, "bare_ionisation_energy_eV": 6.74, "bare_electron_affinity_eV": 0.34}, "film": {"formula": "TaAs", "space_group": "I4_1md", "lattice_lengths_A": [3.437, 3.437, 11.67], "face": "(001)", "cells_in_the_ending": 1, "outer_planes_before_relaxing": "Ta, As at 1.0 Å, Ta at 2.9 Å", "on_the_relaxed_bare_face": "each element's outermost atom lies at a depth of 0.0 Å for As and 1.1 Å for Ta", "note": "The lattice lengths are the unstrained crystal's, and the bare levels the strained film's.", "bare_work_function_eV": 4.29}, "fit": "9 cells of TaAs(001) on 2 of SrCO₃(101), with [100] along [010], in 105.0 Å² and 232 atoms; the film is strained by −0.3% and −0.9% in the plane and +0.8% along its normal", "values": {"electron_barrier_eV": 3.74, "hole_barrier_eV": 2.66, "work_of_separation_J_per_m2": 0.33, "shortest_distance_across_A": 3.17, "interface_dipole_eV": 0.22}, "standard_errors": {}, "definitions": {"electron_barrier_eV": "The substrate's conduction edge less the Fermi level.", "hole_barrier_eV": "The Fermi level less the substrate's valence edge.", "work_of_separation_J_per_m2": "The energy to part the interface into two relaxed slabs, with the film still strained.", "shortest_distance_across_A": "The shortest distance between an atom of the substrate and one of the film.", "interface_dipole_eV": "How far joining raises the film's levels against the substrate's, from where a common vacuum level puts them."}, "search": ["the learned potential PET-MAD, with D3's dispersion, relaxed 32 placings, and has a work of separation of 0.65 J/m² for the first joined cell, against its own bare slabs", "SrCO₃ ends, before relaxing and in one cell of its face, in O₂, SrC at 0.3 Å, SrO₃ at 1.0 Å, C at 1.2 Å", "TaAs ends, before relaxing and in one cell of its face, in Ta, As at 1.0 Å, Ta at 2.9 Å"], "other_endings": [], "bonding": "shortest distance across 3.17 Å (As–O, the film's atom first); contacts within 1.17 times their covalent radii and 0.7 Å of both atoms' shortest: As–Sr 1.9 per nm² at 3.22–3.26 Å", "structure": {"cell_A": [[10.215, 0.0, 0.0], [0.0, 10.279, 0.0], [0.0, 0.0, 44.8]], "symbols": "O O Sr C O O O Sr C O O C Sr O O O C Sr O O O O Sr C O O O Sr C O O C Sr O O O C Sr O O O O Sr C O O O Sr C O O C Sr O O O C Sr O O O O Sr C O O O Sr C O O C Sr O O O C Sr O O O O Sr C O O O Sr C O O C Sr O O O C Sr O O O O Sr C O O O Sr C O O C Sr O O O C Sr O O O O Sr C O O O Sr C O O C Sr O O O C Sr O O O O Sr C O O O Sr C O O C Sr O O O C Sr O O As Ta As Ta As Ta As Ta As Ta As Ta As Ta As Ta As Ta As Ta As Ta As Ta As Ta As Ta As Ta As Ta As Ta As Ta As Ta As Ta As Ta As Ta As Ta As Ta As Ta As Ta As Ta As Ta As Ta As Ta As Ta As Ta As Ta As Ta As Ta As Ta", "substrate_atoms": 160, "positions_from_the_learned_potential_A": [[4.95, 10.05, 7.1], [2.7, 10.06, 7.09], [1.27, 1.91, 7.58], [3.82, 0.29, 7.41], [0.16, 4.2, 7.92], [2.38, 4.18, 7.95], [3.83, 1.42, 8.07], [1.27, 8.33, 8.23], [1.28, 4.77, 8.2], [3.83, 7.77, 8.93], [1.28, 5.93, 8.8], [3.83, 8.76, 9.74], [3.83, 5.32, 9.72], [1.28, 1.89, 10.01], [4.94, 9.29, 10.12], [2.72, 9.29, 10.12], [1.28, 3.01, 10.64], [3.83, 1.37, 10.68], [0.16, 3.55, 10.98], [2.39, 3.55, 10.99], [4.94, 6.63, 11.87], [2.72, 6.63, 11.87], [1.28, 8.81, 12.2], [3.83, 7.15, 12.26], [0.16, 0.88, 12.74], [2.4, 0.88, 12.74], [3.83, 8.24, 12.95], [1.28, 4.82, 13.01], [1.28, 1.41, 13.11], [3.83, 4.31, 13.8], [1.28, 2.43, 13.91], [3.83, 5.33, 14.59], [3.83, 1.92, 14.69], [1.28, 8.77, 14.76], [4.95, 5.86, 14.96], [2.71, 5.86, 14.96], [1.28, 9.86, 15.45], [3.83, 8.21, 15.5], [0.16, 0.12, 15.82], [2.4, 0.12, 15.82], [4.95, 3.22, 16.72], [2.71, 3.22, 16.72], [1.28, 5.4, 17.04], [3.83, 3.75, 17.09], [0.16, 7.75, 17.58], [2.4, 7.75, 17.58], [3.83, 4.84, 17.78], [1.28, 1.41, 17.85], [1.28, 8.28, 17.95], [3.83, 0.91, 18.63], [1.28, 9.3, 18.74], [3.83, 1.93, 19.43], [3.83, 8.79, 19.53], [1.28, 5.37, 19.59], [4.95, 2.46, 19.8], [2.71, 2.46, 19.8], [1.28, 6.45, 20.31], [3.83, 4.81, 20.32], [0.16, 6.97, 20.68], [2.39, 6.97, 20.69], [4.95, 10.06, 21.55], [2.72, 10.06, 21.55], [1.28, 1.97, 21.86], [3.83, 0.32, 21.9], [0.16, 4.32, 22.41], [2.39, 4.32, 22.41], [3.83, 1.45, 22.53], [1.28, 8.29, 22.83], [1.28, 4.85, 22.79], [3.83, 7.69, 23.72], [1.28, 5.84, 23.6], [3.83, 8.84, 24.34], [3.83, 5.28, 24.3], [1.28, 1.91, 24.45], [4.94, 9.41, 24.61], [2.72, 9.41, 24.61], [1.28, 3.04, 25.11], [3.83, 1.41, 24.97], [0.15, 3.55, 25.43], [2.41, 3.55, 25.44], [10.06, 10.05, 7.1], [7.81, 10.06, 7.09], [6.38, 1.91, 7.58], [8.93, 0.29, 7.41], [5.27, 4.2, 7.92], [7.49, 4.18, 7.95], [8.93, 1.42, 8.07], [6.38, 8.33, 8.23], [6.38, 4.77, 8.2], [8.94, 7.77, 8.93], [6.39, 5.93, 8.8], [8.94, 8.76, 9.74], [8.94, 5.32, 9.72], [6.38, 1.89, 10.01], [10.05, 9.29, 10.12], [7.82, 9.29, 10.12], [6.39, 3.01, 10.64], [8.94, 1.37, 10.68], [5.27, 3.55, 10.98], [7.5, 3.55, 10.99], [10.05, 6.63, 11.87], [7.82, 6.63, 11.87], [6.38, 8.81, 12.2], [8.94, 7.15, 12.26], [5.27, 0.88, 12.74], [7.5, 0.88, 12.74], [8.94, 8.24, 12.95], [6.38, 4.82, 13.01], [6.38, 1.41, 13.11], [8.94, 4.31, 13.8], [6.38, 2.43, 13.91], [8.94, 5.33, 14.59], [8.94, 1.92, 14.69], [6.38, 8.77, 14.76], [10.06, 5.86, 14.96], [7.82, 5.86, 14.96], [6.38, 9.86, 15.45], [8.94, 8.21, 15.5], [5.27, 0.12, 15.82], [7.5, 0.12, 15.82], [10.06, 3.22, 16.72], [7.82, 3.22, 16.72], [6.38, 5.4, 17.04], [8.94, 3.75, 17.09], [5.27, 7.75, 17.58], [7.5, 7.75, 17.58], [8.94, 4.84, 17.78], [6.38, 1.41, 17.85], [6.38, 8.28, 17.95], [8.94, 0.91, 18.63], [6.38, 9.3, 18.74], [8.94, 1.93, 19.43], [8.94, 8.79, 19.53], [6.38, 5.37, 19.59], [10.06, 2.46, 19.8], [7.82, 2.46, 19.8], [6.38, 6.45, 20.31], [8.94, 4.81, 20.32], [5.27, 6.97, 20.69], [7.5, 6.97, 20.69], [10.05, 10.06, 21.55], [7.82, 10.06, 21.55], [6.39, 1.97, 21.86], [8.94, 0.32, 21.9], [5.27, 4.32, 22.41], [7.5, 4.32, 22.41], [8.94, 1.45, 22.53], [6.39, 8.29, 22.83], [6.39, 4.85, 22.79], [8.94, 7.69, 23.72], [6.39, 5.84, 23.6], [8.94, 8.84, 24.34], [8.94, 5.28, 24.3], [6.39, 1.91, 24.45], [10.05, 9.41, 24.61], [7.83, 9.41, 24.61], [6.39, 3.04, 25.11], [8.94, 1.41, 24.97], [5.26, 3.55, 25.43], [7.51, 3.55, 25.44], [8.2, 8.57, 37.71], [9.91, 6.86, 36.74], [6.5, 8.57, 34.73], [8.2, 6.86, 33.74], [6.5, 6.86, 31.82], [8.2, 5.15, 30.84], [8.2, 5.15, 28.01], [9.9, 6.86, 29.09], [1.39, 8.57, 37.71], [3.1, 6.86, 36.74], [9.9, 8.57, 34.73], [1.39, 6.86, 33.74], [9.9, 6.86, 31.82], [1.39, 5.15, 30.84], [4.8, 5.15, 28.01], [9.9, 0.01, 29.09], [4.8, 8.57, 37.71], [6.5, 6.86, 36.74], [3.09, 8.57, 34.73], [4.8, 6.86, 33.74], [3.09, 6.86, 31.82], [4.8, 5.15, 30.84], [8.2, 8.57, 28.01], [3.09, 3.43, 29.09], [8.2, 5.14, 37.71], [9.91, 3.43, 36.74], [6.5, 5.14, 34.73], [8.2, 3.43, 33.74], [6.5, 3.43, 31.82], [8.2, 1.72, 30.84], [8.2, 1.72, 28.01], [3.09, 0.01, 29.09], [1.39, 5.14, 37.71], [3.1, 3.43, 36.74], [9.9, 5.14, 34.73], [1.39, 3.43, 33.74], [9.9, 3.43, 31.82], [1.39, 1.72, 30.84], [1.39, 8.57, 28.01], [9.9, 3.43, 29.09], [4.8, 5.14, 37.71], [6.5, 3.43, 36.74], [3.09, 5.14, 34.73], [4.8, 3.43, 33.74], [3.09, 3.43, 31.82], [4.8, 1.72, 30.84], [4.8, 1.72, 28.01], [6.5, 3.43, 29.09], [8.2, 1.72, 37.71], [9.91, 0.0, 36.74], [6.5, 1.72, 34.73], [8.2, 0.01, 33.74], [6.5, 0.01, 31.82], [8.2, 8.57, 30.84], [1.39, 1.72, 28.01], [3.09, 6.86, 29.09], [1.39, 1.72, 37.71], [3.1, 0.0, 36.74], [9.9, 1.72, 34.73], [1.39, 0.01, 33.74], [9.9, 0.01, 31.82], [1.39, 8.57, 30.84], [4.8, 8.57, 28.01], [6.5, 6.86, 29.09], [4.8, 1.72, 37.71], [6.5, 0.0, 36.74], [3.09, 1.72, 34.73], [4.8, 0.01, 33.74], [3.09, 0.01, 31.82], [4.8, 8.57, 30.84], [1.39, 5.15, 28.01], [6.5, 0.01, 29.09]], "relaxed_positions_A": [[4.95, 10.05, 7.1], [2.7, 10.06, 7.09], [1.27, 1.91, 7.58], [3.82, 0.29, 7.41], [0.16, 4.2, 7.92], [2.38, 4.18, 7.95], [3.83, 1.42, 8.07], [1.27, 8.33, 8.23], [1.28, 4.77, 8.2], [3.83, 7.77, 8.93], [1.28, 5.93, 8.8], [3.83, 8.76, 9.74], [3.83, 5.32, 9.72], [1.28, 1.89, 10.01], [4.94, 9.29, 10.12], [2.72, 9.29, 10.12], [1.28, 3.01, 10.64], [3.83, 1.37, 10.68], [0.16, 3.55, 10.98], [2.39, 3.55, 10.99], [4.94, 6.63, 11.87], [2.72, 6.63, 11.87], [1.28, 8.81, 12.2], [3.83, 7.15, 12.26], [0.16, 0.88, 12.74], [2.4, 0.88, 12.74], [3.83, 8.24, 12.95], [1.28, 4.82, 13.01], [1.28, 1.41, 13.11], [3.83, 4.31, 13.8], [1.28, 2.43, 13.91], [3.83, 5.33, 14.59], [3.83, 1.92, 14.69], [1.28, 8.77, 14.76], [4.95, 5.86, 14.96], [2.71, 5.86, 14.96], [1.28, 9.86, 15.45], [3.83, 8.21, 15.5], [0.16, 0.12, 15.82], [2.4, 0.12, 15.82], [4.95, 3.22, 16.72], [2.71, 3.22, 16.72], [1.28, 5.4, 17.04], [3.83, 3.75, 17.09], [0.16, 7.75, 17.58], [2.4, 7.75, 17.58], [3.83, 4.84, 17.78], [1.28, 1.41, 17.85], [1.28, 8.28, 17.95], [3.83, 0.91, 18.63], [1.28, 9.3, 18.74], [3.83, 1.93, 19.43], [3.83, 8.79, 19.53], [1.28, 5.37, 19.59], [4.95, 2.46, 19.8], [2.71, 2.46, 19.8], [1.28, 6.45, 20.31], [3.83, 4.81, 20.32], [0.16, 6.97, 20.69], [2.39, 6.97, 20.69], [4.94, 10.07, 21.55], [2.71, 10.06, 21.56], [1.28, 1.97, 21.85], [3.83, 0.32, 21.9], [0.16, 4.32, 22.42], [2.39, 4.33, 22.41], [3.83, 1.45, 22.52], [1.28, 8.28, 22.83], [1.27, 4.85, 22.81], [3.82, 7.69, 23.69], [1.27, 5.84, 23.62], [3.82, 8.82, 24.35], [3.84, 5.3, 24.3], [1.27, 1.95, 24.43], [4.94, 9.39, 24.62], [2.71, 9.38, 24.65], [1.27, 3.05, 25.12], [3.81, 1.38, 24.98], [0.15, 3.56, 25.48], [2.4, 3.57, 25.44], [10.06, 10.05, 7.1], [7.81, 10.06, 7.09], [6.38, 1.91, 7.58], [8.93, 0.29, 7.41], [5.27, 4.2, 7.92], [7.49, 4.18, 7.95], [8.93, 1.42, 8.07], [6.38, 8.33, 8.23], [6.38, 4.77, 8.2], [8.94, 7.77, 8.93], [6.39, 5.93, 8.8], [8.94, 8.76, 9.74], [8.94, 5.32, 9.72], [6.38, 1.89, 10.01], [10.05, 9.29, 10.12], [7.82, 9.29, 10.12], [6.39, 3.01, 10.64], [8.94, 1.37, 10.68], [5.27, 3.55, 10.98], [7.5, 3.55, 10.99], [10.05, 6.63, 11.87], [7.82, 6.63, 11.87], [6.38, 8.81, 12.2], [8.94, 7.15, 12.26], [5.27, 0.88, 12.74], [7.5, 0.88, 12.74], [8.94, 8.24, 12.95], [6.38, 4.82, 13.01], [6.38, 1.41, 13.11], [8.94, 4.31, 13.8], [6.38, 2.43, 13.91], [8.94, 5.33, 14.59], [8.94, 1.92, 14.69], [6.38, 8.77, 14.76], [10.06, 5.86, 14.96], [7.82, 5.86, 14.96], [6.38, 9.86, 15.45], [8.94, 8.21, 15.5], [5.27, 0.12, 15.82], [7.5, 0.12, 15.82], [10.06, 3.22, 16.72], [7.82, 3.22, 16.72], [6.38, 5.4, 17.04], [8.94, 3.75, 17.09], [5.27, 7.75, 17.58], [7.5, 7.75, 17.58], [8.94, 4.84, 17.78], [6.38, 1.41, 17.85], [6.38, 8.28, 17.95], [8.94, 0.91, 18.63], [6.38, 9.3, 18.74], [8.94, 1.93, 19.43], [8.94, 8.79, 19.53], [6.38, 5.37, 19.59], [10.06, 2.46, 19.8], [7.82, 2.46, 19.8], [6.38, 6.45, 20.3], [8.94, 4.81, 20.32], [5.27, 6.98, 20.68], [7.5, 6.97, 20.68], [10.05, 10.06, 21.56], [7.82, 10.06, 21.55], [6.38, 1.97, 21.85], [8.94, 0.32, 21.89], [5.27, 4.34, 22.39], [7.5, 4.34, 22.41], [8.94, 1.45, 22.52], [6.38, 8.29, 22.82], [6.38, 4.86, 22.79], [8.94, 7.69, 23.7], [6.38, 5.86, 23.6], [8.94, 8.82, 24.35], [8.93, 5.29, 24.31], [6.39, 1.85, 24.43], [10.05, 9.38, 24.65], [7.83, 9.39, 24.62], [6.38, 3.0, 25.03], [8.95, 1.38, 24.96], [5.25, 3.53, 25.31], [7.5, 3.53, 25.35], [8.21, 8.57, 37.7], [9.91, 6.86, 36.73], [6.5, 8.57, 34.72], [8.21, 6.86, 33.73], [6.5, 6.86, 31.81], [8.21, 5.15, 30.82], [8.21, 5.16, 28.0], [9.91, 6.87, 29.08], [1.4, 8.57, 37.7], [3.1, 6.86, 36.73], [9.91, 8.57, 34.72], [1.4, 6.86, 33.73], [9.91, 6.86, 31.81], [1.39, 5.14, 30.83], [4.8, 5.15, 27.99], [9.91, -0.02, 29.09], [4.8, 8.57, 37.7], [6.51, 6.86, 36.73], [3.1, 8.57, 34.72], [4.8, 6.86, 33.73], [3.1, 6.86, 31.81], [4.8, 5.15, 30.82], [8.21, 8.58, 27.98], [3.08, 3.45, 29.07], [8.21, 5.14, 37.7], [9.91, 3.43, 36.73], [6.5, 5.15, 34.72], [8.21, 3.43, 33.73], [6.5, 3.44, 31.81], [8.2, 1.72, 30.84], [8.2, 1.72, 28.07], [3.1, -0.02, 29.09], [1.4, 5.14, 37.7], [3.1, 3.43, 36.73], [9.91, 5.15, 34.72], [1.4, 3.43, 33.73], [9.91, 3.44, 31.81], [1.39, 1.72, 30.83], [1.4, 8.58, 27.97], [9.92, 3.45, 29.07], [4.8, 5.14, 37.7], [6.51, 3.43, 36.73], [3.1, 5.15, 34.72], [4.8, 3.43, 33.73], [3.1, 3.43, 31.81], [4.8, 1.72, 30.84], [4.81, 1.72, 28.06], [6.5, 3.46, 29.08], [8.21, 1.72, 37.7], [9.91, 0.01, 36.73], [6.5, 1.72, 34.72], [8.21, 0.01, 33.73], [6.5, 0.01, 31.82], [8.2, 8.57, 30.82], [1.4, 1.69, 28.03], [3.1, 6.87, 29.08], [1.4, 1.72, 37.7], [3.1, 0.01, 36.73], [9.91, 1.72, 34.72], [1.4, 0.01, 33.73], [9.91, 0.01, 31.81], [1.39, 8.57, 30.81], [4.8, 8.58, 27.97], [6.5, 6.87, 29.07], [4.8, 1.72, 37.7], [6.51, 0.01, 36.73], [3.1, 1.72, 34.72], [4.8, 0.01, 33.73], [3.1, 0.01, 31.81], [4.8, 8.57, 30.82], [1.4, 5.17, 28.01], [6.5, -0.02, 29.09]], "largest_force_eV_per_A": 0.064}, "notes_on_the_results": {"warnings": ["TaAs has few states at its Fermi level, which its faces, strain or doping can therefore move, and it's calculated without spin–orbit coupling.", "The joined cell has rearranged, moving an atom of Ta in TaAs by 2.1 Å, and another search could end elsewhere.", "Alone, the slab of TaAs has rearranged, moving an atom of Ta by 2.1 Å, much as in the joined cell. Its bare levels are that slab's, and the work is measured against it.", "The new slab is one more start, and not a search of the face's reconstructions, and the second joined cell is one more placing. A lower joined cell would have a higher work, and could have another line-up and dipole. The comparison with measurements had each search's own bare slabs and joined cell, so it doesn't test a work that is found this way."]}, "run_times": ["structure search with the learned potential PET-MAD and D3 (232 atoms): 773 s on 16 vCPUs (AMD EPYC).", "r²SCAN+rVV10 potentials and edges of a bulk crystal in our DFT code (20 atoms): 7 s on 16 vCPUs (AMD EPYC).", "HSE06 band edges of a bulk crystal in our DFT code (20 atoms): 9 s on 16 vCPUs (AMD EPYC).", "r²SCAN+rVV10 relaxation of a slab in our DFT code, 3 runs (72 to 232 atoms): 149 to 1,241 s each on 16 vCPUs (AMD EPYC, Intel Xeon).", "r²SCAN+rVV10 single point of a slab in our DFT code (232 atoms): 424 s on 60 vCPUs (AMD EPYC).", "r²SCAN+rVV10 single point of a slab in our DFT code, 2 runs (72 to 160 atoms): 100 to 200 s each on 16 vCPUs (AMD EPYC, Intel Xeon).", "r²SCAN+rVV10 single point of a slab in our DFT code, 2 runs (232 atoms): 372 to 1,746 s each on 32 vCPUs (AMD EPYC, Intel Xeon).", "r²SCAN+rVV10 single point of a slab in our DFT code, 3 runs (72 to 160 atoms): 136 to 159 s each on 16 vCPUs (AMD EPYC).", "potentials and band edges of a bulk crystal in our DFT code, in r²SCAN+rVV10 (20 atoms): 9 s on 16 vCPUs (Intel Xeon).", "r²SCAN+rVV10 relaxation of a slab in our DFT code (72 atoms): 238 s on 8 vCPUs (AMD EPYC).", "search of a film's placings with the learned potential PET-MAD and D3 (232 atoms): 130 s on 16 vCPUs (AMD EPYC).", "r²SCAN+rVV10 relaxation of a slab in our DFT code (232 atoms): 300 s on 32 vCPUs (AMD EPYC).", "HSE06 band edges of SrCO₃, at listed points and over the zone, in our DFT code (20 atoms): 14 s on 16 vCPUs (AMD EPYC)."]}